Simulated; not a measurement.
{"formula": "Ni2TiGe", "space_group": "P6_3/mmc", "property": "orbital make-up of the electronic states", "method": {"name": "r²SCAN, with Löwdin's projections of the states", "program": "our DFT code", "known_error": "In our tests on 61 crystals, our DFT code and VASP agreed within 0.05 eV on a centre and 1 point on a share nine times in ten, but another choice of orbitals often changes a share by 10 to 60% of itself, and typically moves a centre by 0.1 eV, or by 0.3 for an early metal's d and 0.7 for a metal's p."}, "notes": ["Our DFT code projects the states on free atoms' orbitals, made orthogonal by Löwdin's method, and our own script averages over energy, so counts and shares are approximate.", "A shell's centre is the mean energy of the middle 80% of its filled states, over all its element's atoms, and its marks are the means around their 10% and 90% points. Its count includes its share of the bonds, so a formally empty shell has one too.", "Energies are from the Fermi level, and states are counted down to −12 eV, or −17 for Ti 3d, Ge 4s and Ge 4p. A shell may have gaps between its marks, so its centre is a mean and needn't be a level. Weight in a distant band can pull a mark far out, and the centre too.", "Densities of states are of both spins, and are converged to about 5%, except beside narrow peaks and in dips. Those at the Fermi level are averaged over about 0.1 eV, so beside a steep edge they take in its tail.", "The rest of the states lies in shells that aren't named, such as most elements' outer s, or in no orbital, as between the atoms. Most metals' empty p shells aren't projected on, so their neighbours' counts and shares take in part of that weight."], "structure": {"cell": {"a": 3.947, "c": 7.656}, "sites": [["Ni", "4f", "1/3", "2/3", 0.5869], ["Ti", "2c", "1/3", "2/3", 0.25], ["Ge", "2a", 0, 0, 0]], "relaxed_in": "r²SCAN", "starting_structure": "a guess, made by putting other elements into a known structure and scaling its cell"}, "values": {"filled_shells": {"Ni 3d": {"electrons_per_atom": 8.8, "centre_eV": -2.57, "lower_mark_eV": -4.2, "upper_mark_eV": -1.3}, "Ti 3d": {"electrons_per_atom": 2.9, "centre_eV": -2.33, "lower_mark_eV": -5.3, "upper_mark_eV": -0.5}, "Ge 4s": {"electrons_per_atom": 1.4, "centre_eV": -9.97, "lower_mark_eV": -11.2, "upper_mark_eV": -5.1}, "Ge 4p": {"electrons_per_atom": 3.3, "centre_eV": -4.23, "lower_mark_eV": -6.5, "upper_mark_eV": -1.1}}, "states_at_the_fermi_level_per_eV_per_atom": 0.8, "mean_states_per_eV_per_atom_in_ranges_from_the_fermi_level": {"−1.5 to 0 eV": 0.74, "−0.3 to 0 eV": 0.41, "0 to 0.3 eV": 0.83, "0 to 1.5 eV": 0.79}, "shares_at_the_fermi_level_percent": {"Ni 3d": 46, "Ti 3d": 38, "Ge 4p": 13, "the rest": 3}, "states_at_the_fermi_level_per_eV_per_atom_of_its_element": {"Ni 3d": 0.74, "Ti 3d": 1.2, "Ge 4s": 0.012, "Ge 4p": 0.41}}, "ground_state": {"method": "r²SCAN", "program": "our DFT code", "energy_above_hull_meV_per_atom": 44, "magnetic_order": "none"}, "notes_on_the_results": {"notes": ["Within 1.5 eV of the Fermi level the density of states, per eV and atom and averaged over about 0.1 eV, is highest (2.05) at +1.40 eV. Within 1.5 eV of the Fermi level it is lowest (0.21) at +0.95 eV."]}, "run_times": {"this_property": ["Our DFT code, r²SCAN single point with density of states (8 atoms, 500 k-points, 3,249-point k-mesh for the density of states): 40 s on 4 vCPUs (Intel Xeon)."]}}